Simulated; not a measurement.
{"material": "Pnma SrV₂O₆(100) on P-3m1 GeSb₄Te₇(0001)", "family": "junctions of semiconductors and insulators", "design": {"substrate": "GeSb4Te7", "film": "SrV2O6", "fit": 1}, "method": "Our DFT code. r²SCAN+rVV10 with PAW at 480 eV and a dipole correction, on two stoichiometric slabs that meet at one interface, in vacuum. A metal's slab is about 12 Å thick, and another's about 18 to 22 Å, or less in the densest crystals. The learned potential PET-MAD, with D3, thins the strained film, relaxes each slab's far face, and searches the placings of a few stored endings. It moves a magnetic metal, and some other magnets, only as a whole, and those thin as a usual metal does. For up to three pairs of endings, DFT then relaxes up to 6 Å on each side of the interface, with the rest of the film rigid, and the same atoms of each slab alone. The values are those of the pair with the highest work of separation less the cost of its two cuts, which is the potential's less what the bare slabs gain in DFT. Band edges are the unstrained bulk crystals' in HSE06, plus spin–orbit shifts from r²SCAN in VASP where an element is as heavy as Cu (in a magnet, only with Se, Br, Te or I). They are lined up by the atoms' potentials in each slab's middle, and followed to the interface along any field there. Where a metal's carriers enter r²SCAN's own bands, they are read just behind the relaxed atoms. The crystals were relaxed once beforehand in VASP's r²SCAN+rVV10, and PET-MAD ranked their faces.", "check_against_measurements": {"summary": "The valence offsets were compared with published measurements on 103 pairs, whatever face was measured, and the conduction offsets on 40, many of them derived from measured gaps. They were 0.91 and 0.93 eV off (root mean square). Half of the valence offsets were within 0.38 eV, but 19 missed by over 1 eV, and the worst by 3.9 eV. Sorted afterwards, those with a face that is said to be made neutral by a partly filled plane, or with a warning of a field, did no better than predicting no change, and those with a gap of over 6 eV were about 1.2 eV off. The work and the dipole are unchecked. About a fifth of the library was added after this comparison: most of its magnets, ordered alloys and semimetals, every crystal of over 24 atoms, and those with Pr, Nd or a noble gas.", "properties": {"valence offset": {"bar": "missed, with a mean error in a change of 0.92 eV, against a bar of 0.35 and 1.76 for predicting no change", "least_change_taken_as_resolved": "0.95 eV"}, "conduction offset": {"bar": "missed, with a mean error in a change of 0.70 eV, against a bar of 0.35 and 1.42 for predicting no change", "least_change_taken_as_resolved": "0.95 eV"}}}, "no_result": "The band edges of bulk GeSb₄Te₇ couldn't be calculated, so no DFT was run on the interface. The electrons did not reach self-consistency.", "run_times": ["structure search with the learned potential PET-MAD and D3 (216 atoms): 1,020 s on 16 vCPUs (AMD EPYC).", "r²SCAN+rVV10 potentials and edges of a bulk crystal in our DFT code, 2 runs (12 to 36 atoms): 17 to 26 s each on 16 vCPUs (AMD EPYC, Intel Xeon).", "HSE06 band edges of a bulk crystal in our DFT code (12 atoms): 36 s on 16 vCPUs (AMD EPYC).", "HSE06 band edges of a bulk crystal in our DFT code (36 atoms): 17 s on 60 vCPUs (AMD EPYC)."]}